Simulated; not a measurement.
{"series": "Adsorption of the hydrides of C, N, O and F on 4H-SiC(000-1), with one H on each top C atom", "what_changes": "the element", "about": "These values are gathered from the members' own records, and the series may have further members that aren't given here. A pair of members is compared in the methods that have both. The methods disagree on it if two put it in opposite orders, each by more than any stated margin, and it's otherwise too close to tell if one is within that margin. Signs are counted likewise. A percentage is null where the mean size is within the margin. Agreement between methods doesn't show that they're right.", "quantities": [{"quantity": "adsorption energy, in eV", "methods_and_checks": ["Plane-wave PAW DFT, with one adsorbate in a periodic slab's cell. A learned potential proposed the poses, r²SCAN+rVV10 relaxed the best, and the other functionals took its lowest structure, which they relaxed again on metals and left as it was elsewhere, so another form may be lower in them. Each value is for the lowest structure found in which the adsorbate stays whole, counted from the clean slab and the free adsorbate, and is negative for binding. A member that reacted in every start, or in effect in its lowest structure, is missing. Reactions weren't searched for and no barrier was calculated, so a member with no remark on a lower product may be only metastable too. Members can also differ in their cell, as each one's coverage shows, and unlike surfaces in their slab's thickness and in how fully they're ended."], "members": [{"member": "CH4", "note": "1.0 per nm²; no bond to the surface; its class is unchecked against measurements", "r²SCAN+rVV10": -0.11, "rev-vdW-DF2": -0.11, "RPBE-D3": -0.15, "HSE06-D3": -0.15, "ωB97M-V": -0.13}, {"member": "NH3", "note": "1.0 per nm²; no bond to the surface; its class is unchecked against measurements", "r²SCAN+rVV10": -0.14, "rev-vdW-DF2": -0.13, "RPBE-D3": -0.17, "HSE06-D3": -0.16, "ωB97M-V": -0.15}, {"member": "H2O", "note": "1.0 per nm²; no bond to the surface; its class is unchecked against measurements", "r²SCAN+rVV10": -0.16, "rev-vdW-DF2": -0.13, "RPBE-D3": -0.17, "HSE06-D3": -0.16, "ωB97M-V": -0.15}, {"member": "HF", "note": "1.0 per nm²; no bond to the surface; its class is unchecked against measurements", "r²SCAN+rVV10": -0.2, "rev-vdW-DF2": -0.15, "RPBE-D3": -0.19, "HSE06-D3": -0.18, "ωB97M-V": -0.17}], "agreement": {"margin": 0.05, "all methods": {"on_each_member's_sign": {"agree": 4, "disagree": 0}, "on_each_pair's_order": {"agree": 0, "disagree": 0, "too_close_to_tell": 6}}, "rev-vdW-DF2 against r²SCAN+rVV10": {"on_each_member's_sign": {"agree": 4, "disagree": 0}, "on_each_pair's_order": {"agree": 0, "disagree": 0, "too_close_to_tell": 6}, "mean_difference": 0.0225, "mean_absolute_difference_as_percent_of_the_mean_size": 14.8, "mean_absolute_difference_in_changes_between_members_as_percent_of_their_mean_size": null}, "RPBE-D3 against r²SCAN+rVV10": {"on_each_member's_sign": {"agree": 4, "disagree": 0}, "on_each_pair's_order": {"agree": 0, "disagree": 0, "too_close_to_tell": 6}, "mean_difference": -0.0175, "mean_absolute_difference_as_percent_of_the_mean_size": 14.8, "mean_absolute_difference_in_changes_between_members_as_percent_of_their_mean_size": null}, "HSE06-D3 against r²SCAN+rVV10": {"on_each_member's_sign": {"agree": 4, "disagree": 0}, "on_each_pair's_order": {"agree": 0, "disagree": 0, "too_close_to_tell": 6}, "mean_difference": -0.01, "mean_absolute_difference_as_percent_of_the_mean_size": 13.1, "mean_absolute_difference_in_changes_between_members_as_percent_of_their_mean_size": null}, "ωB97M-V against r²SCAN+rVV10": {"on_each_member's_sign": {"agree": 4, "disagree": 0}, "on_each_pair's_order": {"agree": 0, "disagree": 0, "too_close_to_tell": 6}, "mean_difference": 0.0025, "mean_absolute_difference_as_percent_of_the_mean_size": 11.5, "mean_absolute_difference_in_changes_between_members_as_percent_of_their_mean_size": null}}}]}